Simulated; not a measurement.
{"property": "nucleation of a metal on a surface: a small cluster, flat against heaped", "metal": "Re", "atoms": 2, "substrate": "bare ZrN(100)", "series": ["Re clusters on bare ZrN(100), by the number of atoms", "Clusters of 2 atoms on bare ZrN(100), by the metal", "Clusters of 2 Re atoms, by the substrate"], "slab": "The slab was cut from the bulk crystal, with 4 atomic layers. The lowest 2 are held at the bulk's places. Its cell has 104 atoms. ", "method": "Plane-wave PAW DFT, with a dipole correction, a 3×3 k-mesh and 0.15 eV of Gaussian smearing, from which the energies are extrapolated to none. r²SCAN+rVV10 (cutoff 510 eV) chose the structures. RPBE (510 eV) and PBEsol (510 eV) relaxed those again wherever they give a value, with no wider search. All are on r²SCAN+rVV10's lattice. In the DFT code each final energy had a search for lower electronic states with collinear spins, which doesn't try every magnetic order. There is no spin–orbit, zero-point or thermal term, and no vibrations were calculated. The free atom is in each method's lowest state, which needn't be the real atom's.", "search": "The learned potentials PET-MAD-S v1.6.0 and PET-OMat-S v1.0.0 (with D3) and a third one relaxed 350 random, grown and altered starts, and any that split or came within 4.3 Å of its periodic image was dropped. r²SCAN+rVV10 at 450 eV on a 2×2 k-mesh shifted off Γ began to relax 3 of their low structures, and went on with 1, of which 1 had the full settings. A potential also chose some of the relaxations' steps, but every structure here ends on DFT's own forces (at most 0.06 eV/Å, or 0.08 in the other relaxed methods).", "definitions": "A cluster is heaped if an atom sits on top of others, or stands over 1.2 Å above one and clearly further from the slab, so an upright one counts. Any other is called flat, and can be tilted, puckered or even three-dimensional. Either may be a saddle. One under which a bond of the slab has parted counts apart, as reacted. Reactions, alloying and defects weren't searched for. But for their difference, the energies are of the lower of flat and heaped, and a positive binding is a gain.", "known_errors": "This method missed our own marks against measurements. In r²SCAN+rVV10, dimers' binding on metals had a median error of 47% (0.09 eV; always guessing the measured median gives 34%), too strong in 6 of 14, with the right sign in 10 of 11 changes over 0.1 eV. Lone atoms' binding, nearly all on metals, had a median error of 26% (0.53 eV; always guessing the measured median gives 15%), too strong in 21 of 26, with the right sign in 48 of 62 changes over 0.1 eV. Whether the flat cluster of six is the lower gave the observed wetting in 50 of 59 pairs, and wrongly said 'wets' in 9 and 'does not wet' in 0, while guessing that metals alone are wetted gets 50. No nitride, silica or passivated face was among these. A search of twice the effort from another seed, on 25 random pairs of this sort, ended over 0.1 eV lower for 8 of 129 structures and as much higher for 1 (by at most 1.2 eV, or 11% of that one's binding against free atoms). It found 6 forms that the first hadn't, and missed 3. With a denser mesh (and a metal one layer thicker) or a wider sheet, the binding per atom of 12 clusters of four against free atoms moved by at most 0.09 eV (2%). Heaped less flat moved by at most 0.11 eV (10% of its mean size), but for one case whose new search missed the lowest heap, by 2.0 eV.", "energies_eV": {"binding per atom, against lone adatoms": {"r²SCAN+rVV10": 0.77, "RPBE": 0.72, "PBEsol": 0.83}, "binding of the last atom, against a lone adatom": {"r²SCAN+rVV10": 1.54, "RPBE": 1.45, "PBEsol": 1.65}, "energy per atom over the bulk metal": {"r²SCAN+rVV10": 2.98, "RPBE": 2.91, "PBEsol": 3.14}, "binding per atom, against free atoms": {"r²SCAN+rVV10": 4.98, "RPBE": 4.14, "PBEsol": 5.65}}, "agreement_on_the_sign": {"binding per atom, against lone adatoms": "all 3 methods agree"}, "forms_not_found": {"heaped": "The potentials' search gave no heaped structure, so DFT tried none."}, "structures_in_r²SCAN+rVV10": {"surface_cell_ang": [[11.67, 0.0], [0.0, 11.67]], "flat": {"shape": "a line", "raised_atoms": 0, "distances_between_neighbours_ang": [2.37], "each_atom's_nearest_in_the_slab_ang": ["N 1.99", "N 1.99"], "heights_over_the_clean_slab's_highest_atom_but_H_ang": [1.77, 1.77], "largest_move_of_a_slab_atom_but_H_ang": 0.18, "bader_charge_e": -0.97, "atoms'_Hirshfeld_moments_muB": [1.4, 1.4], "moment_of_the_cell_muB": 3.3, "work_function_eV": 3.42, "binding_within_the_cluster_lifted_off_and_frozen_eV": 2.35, "binding_of_that_frozen_cluster_to_the_slab_eV": 7.61, "distance_to_its_periodic_image_ang": 9.8, "atoms_from_its_middle_ang": ["Re -0.99 0.66 0.00", "Re 0.99 -0.66 0.00"], "nearest_slab_atoms_ang": ["N -1.34 0.89 -1.94", "N 1.34 -0.89 -1.94", "Zr -0.97 -1.45 -1.79", "Zr 0.97 1.45 -1.79", "Zr -1.79 3.16 -1.82", "Zr 1.79 -3.16 -1.82", "Zr -3.61 0.44 -1.81", "Zr 3.61 -0.44 -1.81"]}}, "lone_adatom": {"binding_against_the_free_atom_eV": {"r²SCAN+rVV10": 4.21, "RPBE": 3.41, "PBEsol": 4.82}, "in_r²SCAN+rVV10": {"each_atom's_nearest_in_the_slab_ang": ["N 1.94"], "heights_over_the_clean_slab's_highest_atom_but_H_ang": [1.66], "largest_move_of_a_slab_atom_but_H_ang": 0.28, "bader_charge_e": -0.82, "atoms'_Hirshfeld_moments_muB": [0.6], "moment_of_the_cell_muB": 0.7, "work_function_eV": 2.59}}, "free_atom's_unpaired_electrons": {"r²SCAN+rVV10": 5.0, "RPBE": 5.0, "PBEsol": 5.0}, "bulk_metal_cohesive_energy_eV": {"r²SCAN+rVV10": 7.96, "RPBE": 7.05, "PBEsol": 8.79}, "clean_slab_in_r²SCAN+rVV10": {"work_function_eV": 2.29}, "run_times": ["relaxations with a learned potential, and not DFT, 4 runs (105 to 106 atoms): 1 to 15 s each on one shared H100.", "search for a cluster's structures on the learned potential PET-MAD-S v1.6.0, 2 runs (105 to 106 atoms): 171 to 594 s each on 8 vCPUs (AMD EPYC).", "search for a cluster's structures on the learned potential PET-OMat-S v1.0.0, 2 runs (105 to 106 atoms): 120 to 346 s each on 8 vCPUs (AMD EPYC).", "r²SCAN+rVV10 points of a first look at a cluster, in the DFT code, 2 runs (105 to 106 atoms): 15 to 16 s each on one H100.", "r²SCAN+rVV10 points of a first look at a cluster (first steps chosen on PET-MAD-S v1.6.0, corrected to them), in the DFT code, 2 runs (105 to 106 atoms): 31 to 34 s each on one H100.", "r²SCAN+rVV10 points of a first look at a cluster (first steps chosen on PET-OMat-S v1.0.0, corrected to them), in the DFT code, 2 runs (105 to 106 atoms): 25 to 29 s each on one H100.", "r²SCAN+rVV10 points that relax a cluster (first steps chosen on PET-MAD-S v1.6.0, corrected to them), in the DFT code (106 atoms): 23 s on one H100.", "r²SCAN+rVV10 points that relax a cluster, with the search for lower states (first steps chosen on PET-MAD-S v1.6.0, corrected to them), in the DFT code, 2 runs (105 to 106 atoms): 74 to 85 s each on one H100.", "RPBE points that relax a cluster, with the search for lower states (first steps chosen on PET-MAD-S v1.6.0, corrected to them), in the DFT code, 2 runs (105 to 106 atoms): 51 to 52 s each on one H100.", "PBEsol points that relax a cluster, with the search for lower states (first steps chosen on PET-MAD-S v1.6.0, corrected to them), in the DFT code, 2 runs (105 to 106 atoms): 53 to 55 s each on one H100.", "r²SCAN+rVV10 single points of a cluster lifted off its slab, with the search for lower states, in the DFT code (2 atoms): 15 s on one H100.", "r²SCAN+rVV10 relaxation of a clean slab (104 atoms): 687 s on 16 vCPUs (AMD EPYC).", "test of whether clusters break a slab's bonds, on the learned potential PET-MAD-S v1.6.0 (108 atoms): 276 s on 4 vCPUs (AMD EPYC).", "test of whether clusters break a slab's bonds, on the learned potential PET-OMat-S v1.0.0 (108 atoms): 185 s on 4 vCPUs (AMD EPYC).", "drawing of a cluster's random starts, 14 runs (105 to 110 atoms): 3 to 5 s each on 4 vCPUs (AMD EPYC).", "RPBE relaxation of a clean slab, 2 runs (104 atoms): 42 to 784 s each on 16 vCPUs (AMD EPYC).", "PBEsol relaxation of a clean slab, 2 runs (104 atoms): 45 to 915 s each on 16 vCPUs (AMD EPYC).", "r²SCAN+rVV10 single point of a clean slab, with the search for lower states, in the DFT code (104 atoms): 641 s on 16 vCPUs (AMD EPYC).", "r²SCAN+rVV10 states of a free atom in the DFT code (1 atoms): 32 s on 8 vCPUs (AMD EPYC).", "r²SCAN+rVV10 relaxation of a bulk metal in the DFT code (2 atoms): 18 s on 8 vCPUs (AMD EPYC).", "RPBE single point of a clean slab, with the search for lower states, in the DFT code (104 atoms): 380 s on 16 vCPUs (AMD EPYC).", "RPBE states of a free atom in the DFT code (1 atoms): 13 s on 8 vCPUs (AMD EPYC).", "RPBE relaxation of a bulk metal in the DFT code (2 atoms): 11 s on 8 vCPUs (AMD EPYC).", "PBEsol single point of a clean slab, with the search for lower states, in the DFT code (104 atoms): 379 s on 16 vCPUs (AMD EPYC).", "PBEsol states of a free atom in the DFT code (1 atoms): 14 s on 8 vCPUs (AMD EPYC).", "PBEsol relaxation of a bulk metal in the DFT code (2 atoms): 11 s on 8 vCPUs (AMD EPYC)."]}